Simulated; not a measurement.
{"formula": "Be2(BO3)I", "space_group": "R-3c", "property": "orbital make-up of the electronic states", "method": {"name": "r²SCAN, with Löwdin's projections of the states", "program": "our DFT code", "known_error": "In our tests on 61 crystals, our DFT code and VASP agreed within 0.05 eV on a centre and 1 point on a share nine times in ten, but another choice of orbitals often changes a share by 10 to 60% of itself, and typically moves a centre by 0.1 eV, or by 0.3 for an early metal's d and 0.7 for a metal's p."}, "notes": ["Our DFT code projects the states on free atoms' orbitals, made orthogonal by Löwdin's method, and our own script averages over energy, so counts and shares are approximate.", "A shell's centre is the mean energy of the middle 80% of its filled states, over all its element's atoms, and its marks are the means around their 10% and 90% points. Its count includes its share of the bonds, so a formally empty shell has one too.", "What a shell has below the lowest energy that is counted, as in the 2s bands of N, O and F, is left out, so its count can be short.", "Energies are from the valence-band top, and states are counted down to −12 eV. A shell may have gaps between its marks, so its centre is a mean and needn't be a level. Weight in a distant band can pull a mark far out, and the centre too.", "The shares of the highest filled and the lowest empty state are means over any states that are degenerate with them. Those within 0.3 eV can differ, since a flatter band nearby can outweigh that state.", "These states are calculated without spin–orbit coupling, which would split I 5p.", "The remaining notes are on the crystal's structure and ground state.", "The gap in r²SCAN is typically 20 to 30% too narrow, by our tests.", "With spin–orbit coupling a gap in r²SCAN is usually too narrow, so it needn't be nearer the real one than the gap without."], "caution": "Some of these results are doubtful; see the notes after them.", "values": {"filled_shells": {"B 2p": {"electrons_per_atom": 1.0, "centre_eV": -7.68, "lower_mark_eV": -9.4, "upper_mark_eV": -5.3}, "O 2p": {"electrons_per_atom": 5.0, "centre_eV": -6.43, "lower_mark_eV": -9.6, "upper_mark_eV": -4.2}, "I 5p": {"electrons_per_atom": 5.3, "centre_eV": -1.21, "lower_mark_eV": -2.7, "upper_mark_eV": -0.3}}, "shares_within_0.3_eV_of_the_valence_band_top_percent": {"I 5p": 96, "O 2p": 2, "the rest": 2}, "shares_within_0.3_eV_of_the_conduction_band_bottom_percent": {"B 2p": 41, "O 2p": 4, "the rest": 55}, "shares_of_the_highest_filled_state_percent": {"I 5p": 97, "O 2p": 2, "the rest": 1}, "shares_of_the_lowest_empty_state_percent": {"B 2p": 57, "O 2p": 4, "the rest": 39}}, "structure": {"cell": {"a": 4.448, "c": 35.787}, "sites": [["Be", "12c", 0, 0, 0.0713], ["B", "6a", 0, 0, 0.25], ["O", "18e", 0.3086, 0, 0.25], ["I", "6b", 0, 0, 0]], "relaxed_in": "r²SCAN", "starting_structure": "a guess, made by putting other elements into another crystal's structure, and relaxing or resizing it with learned potentials"}, "ground_state": {"method": "r²SCAN", "program": "our DFT code", "energy_above_hull_meV_per_atom": 0, "magnetic_order": "none"}, "notes_on_the_results": {"notes": ["The rest of the states lies in shells that aren't named, such as most elements' outer s, or in no orbital, as between the atoms. At the conduction-band bottom it is so large that the named shells are a poor description."]}, "run_times": {"this_property": ["Our DFT code, r²SCAN single point with density of states (14 atoms, 7×7×7 k-mesh, 15×15×15 k-mesh for the density of states): 34 s on 16 vCPUs (Intel Xeon)."]}}